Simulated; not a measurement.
{"title": "Ca dissolved in tetragonal Mo₂N", "series": ["Ca in conducting nitrides, on a metal's site", "Guests in tetragonal Mo₂N, on the Mo site"], "method": "Plane-wave PAW DFT in our DFT code, in a neutral periodic cell of the ideal crystal, of fixed size, at 0 K, with no zero-point energy or spin–orbit coupling. The learned potential PET-OMat-S 1.0 proposed starting structures, and gives none of the values. r²SCAN relaxed them with quicker settings: a 2×2×2 k-mesh, a smearing of 0.2 eV, coarser grids, larger cores for a host's late metals, and plane waves that fade out around 390 eV. r²SCAN's energies are single points at those structures, on a 6×6×6 mesh (interpolated from a coarser one) with that cutoff at 510 eV and a search for lower electronic and magnetic states, and are extrapolated from a smearing of 0.1 eV to none. PBEsol, RPBE and optB86b-vdW gave single points on the coarse mesh, with spin only where r²SCAN has moments and with those structures stretched to each one's own lattice, and take r²SCAN's correction for the mesh.", "definitions": "A solution energy is that of putting one guest atom in the crystal, and is positive where that costs energy. The guest comes from face-centred cubic Ca. A removed host atom joins its own pure element (body-centred cubic Mo; N₂ gas), so energies for different sites aren't for one equilibrium. A relaxation volume is by how much the defect would swell the crystal at a fixed shape (which the bulk modulus also assumes), from the cell's pressure. The strain energy is roughly what that swelling would take off the solution energy, and hasn't been taken off.", "known_errors": "These solution energies haven't been checked against measurements. In tests, a final mesh 1.6 times as dense moved 9 solution energies by 0.03 eV on average (0.9% of their size, and 0.06 eV at most). Cells of twice the size moved 15 solution energies by 0.05 eV on average (1.4% of their size, and 0.19 eV at most). VASP in our DFT code's place moved 9 solution energies by 0.01 eV on average (0.3% of their size, and 0.03 eV at most).", "doubts": ["Some of these results are doubtful; see the notes after them."], "host": {"name": "tetragonal Mo₂N", "structure": "β-Mo₂N type, which is rock salt with ordered vacancies on half the nitrogen sites", "space_group": "I4_1/amd (141)", "r²SCAN lattice constants, Å": [4.254, 4.254, 7.929], "r²SCAN bulk modulus, GPa": 318, "supercell": "96 sites, at least 11.63 Å from their images", "formation energy, eV per atom": {"r²SCAN": -0.32, "PBEsol": -0.41, "RPBE": -0.14, "optB86b-vdW": -0.39}, "r²SCAN mean Bader charges, e": {"Mo": 0.79, "N": -1.57}}, "sites": {"on the Mo site": {"solution energy, eV": {"against pure Mo": {"r²SCAN": -0.52, "PBEsol": -0.24, "RPBE": -0.28, "optB86b-vdW": -0.46}}, "agreement": "r²SCAN, PBEsol, RPBE and optB86b-vdW put it from -0.52 to -0.24 eV, a spread of 54% of r²SCAN's value.", "in r²SCAN": {"guest's nearest atoms' distances, Å": {"N": [2.23, 2.23, 2.25]}, "guest's Bader charge, e": 1.24, "guest's Bader volume, Å³": 10.5, "guest's moment, μB": 0.0, "relaxation volume, Å³": 7.6, "those distances in the perfect crystal, Å": {"N": [2.09, 2.13, 2.13]}, "guest's distance from the site, Å": 0.13, "largest move of a host atom, Å": 0.29, "strain energy of the fixed cell, eV": 0.05, "atoms around the guest (x y z from it, Å)": "N 0.00 -2.22 0.20; N 0.00 2.22 0.21; N 0.00 0.00 2.25; Mo 0.00 2.23 -1.92; Mo 0.00 -2.23 -1.92; Mo -2.35 0.00 -1.82; Mo 2.35 0.00 -1.82; Mo -2.12 0.00 2.25; Mo 2.12 0.00 2.25; Mo -2.12 2.25 0.43; Mo -2.13 -2.25 0.43; Mo 2.13 -2.25 0.43; Mo 2.13 2.25 0.43; Mo 0.00 -2.14 2.30; Mo 0.00 2.14 2.30; N -2.11 2.08 -1.66; N -2.12 -2.08 -1.66; N 2.12 2.08 -1.66; N 2.12 -2.08 -1.66"}}}, "notes_on_the_results": {"doubts": ["With the quicker settings the perfect supercell distorts by itself, and gains 0.18 eV. Its defects may distort it differently, so their energies are uncertain by about that much.", "In r²SCAN this ideal crystal would gain by forming vacancies at any chemical potentials, so a real one probably differs from it, and nothing is given for an equilibrium.", "In r²SCAN the guest and a vacancy on the Mo sites still repel by 0.55 eV when 4.98 Å apart. If that comes from the cell's size, that site's solution, binding and activation energies are off by up to as much."]}, "run_times": ["r²SCAN relaxation of the perfect supercell, in our DFT code (96 atoms): 57 s on 16 vCPUs (AMD EPYC).", "r²SCAN single points at the full cutoff, on the fine mesh with a search for lower electronic states, and on the coarse mesh, in our DFT code (96 atoms): 766 s on 16 vCPUs (AMD EPYC).", "single points in PBEsol, RPBE, optB86b-vdW, in our DFT code (96 atoms): 130 s on 8 vCPUs (AMD EPYC).", "relaxations of a reference crystal or molecule in each functional, in our DFT code, 8 runs (1 to 6 atoms): 6 to 93 s each on 8 vCPUs (AMD EPYC).", "a search for single sites' forms with the learned potential PET-OMat-S 1.0, which only proposes structures (96 atoms): 72 s on 4 vCPUs (AMD EPYC).", "r²SCAN relaxations of one site, in our DFT code (96 atoms): 83 s on 8 vCPUs (AMD EPYC 9755).", "r²SCAN single points at the full cutoff, on the fine mesh with a search for lower electronic states, and on the coarse mesh, in our DFT code (96 atoms): 42 s on one H100.", "single points in PBEsol, RPBE, optB86b-vdW, in our DFT code (96 atoms): 10 s on one H100."]}